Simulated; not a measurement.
{"material": "P2₁/c MoO₂(10-1) on I-42m Cu₂CdSnTe₄(101)", "family": "metals on semiconductors and insulators", "design": {"substrate": "Cu2CdSnTe4", "film": "MoO2", "fit": 1}, "method": "One abrupt interface between two stoichiometric slabs in vacuum, at 0 K, with the film strained to the substrate. Indices are on the axes of each space group's standard setting. Each crystal was relaxed beforehand in r²SCAN+rVV10 in VASP. The learned potential PET-MAD ranked its faces and endings, and with D3 chose the arrangement, and but for magnetic metals and some other magnets set the film's thinning and inner displacements and each slab's far face, which DFT holds as they are. r²SCAN+rVV10 in our DFT code (PAW, 480 eV, dipole correction) relaxed up to 6 Å on each side of the interface, and the same atoms of each slab alone, for up to three pairs of endings. The values are those of the pair with the highest work of separation less the cost of its two cuts, which is the potential's less what the bare slabs gain in DFT. Band edges are those of the unstrained bulk crystals in HSE06, plus any spin–orbit shift from r²SCAN in VASP, lined up by the atoms' potentials in each slab's middle, and followed to the interface along any field there.", "check_against_measurements": {"summary": "The barriers were compared with published measurements on 249 pairs, whatever face was measured and with a pair's two barriers related by its measured gap, and were 0.45 eV off for electrons and 0.53 for holes (root mean square), with the largest misses on wide gaps. Their differences between two substrates under one metal beat predicting none, though for electrons only narrowly without the gaps of over 5 eV, but those between two metals on one substrate didn't: they were 0.44 eV off against 0.38, though 70% of those measured at 0.2 eV or more had the right sign. The works were compared with those of 62 pairs, mostly from liquid drops on ceramics or glass and then raised by 28% (the median by which the solid metals' calculated surface energies exceed their liquids' measured surface tensions), and were 0.76 J/m² too high on average, most of all on nitrides, SiC and diamond, and their differences were worse than predicting none (1.04 against 0.54 J/m²). The dipole is unchecked. Where two metals' barriers were calculated to differ by 0.65 eV or more, the measured difference was typically a third of that, so a ranking of metals is the calculation's, and may not hold in real contacts. The 25 electron barriers that were calculated at 0.6 eV or less, with 1.5 eV or more for holes, were 0.5 eV too low on average. About a fifth of the library was added after this comparison: most of its magnets, ordered alloys and semimetals, every crystal of over 24 atoms, and those with Pr, Nd or a noble gas. Eleven electron barriers with those metals, seven of them Cr's, were then 0.77 eV off, or 0.43 without Cr on BN, which was 2.2 eV too low. Three more were stopped unfinished.", "properties": {"electron barrier": {"bar": "missed, with an error in a change of substrate of 0.63 eV, against a bar of 0.40 and 1.31 for predicting no change", "least_change_taken_as_resolved": "0.65 eV"}, "hole barrier": {"bar": "missed, with an error in a change of substrate of 0.80 eV, against a bar of 0.40 and 1.71 for predicting no change", "least_change_taken_as_resolved": "0.8 eV"}}, "failed": {"a barrier's change between two metals on one substrate": "an error of 0.44 eV, against a bar of 0.40 and 0.38 for predicting no change", "work of separation": "an error in a change of 1.04 J/m², against a bar of 0.45 and 0.54 for predicting no change"}}, "known_limit": "Against measurements of liquid metals on crystals with a gap, this method's works of separation did worse than predicting no change. They are those of ideal, clean faces, and can be many times the measured ones, above all on diamond, SiC and nitrides. Our DFT code often warns that a k-mesh, which is shifted off Γ, lacks the crystal's symmetry. For 107 bulk crystals with that warning, the HSE06 gaps were within 0.1 eV of VASP's. Its effect on the slabs is untested.", "warnings": ["Spin–orbit coupling may close or invert Cu₂CdSnTe₄'s gap, which these edges don't allow for, so they may be out by a few tenths of an eV.", "MoO₂ is taken to have no magnetic order, and so has no spin here, whether or not r²SCAN would give it a moment.", "Nothing tests how far the two crystals would react in time, or whether this interface could be grown. Other faces, endings or oxygen contents can give very different values."], "caution": "Some of these results are doubtful; see the notes after them.", "substrate": {"formula": "Cu2CdSnTe4", "space_group": "I-42m", "lattice_lengths_A": [6.214, 6.214, 12.35], "face": "(101)", "cells_in_the_ending": 1, "outer_planes_before_relaxing": "Cu, Te at 0.8 Å, Cd at 1.4 Å, Te at 2.0 Å", "on_the_relaxed_bare_face": "each element's outermost atom lies at a depth of 0.0 Å for Te, 0.9 Å for Cu, 1.5 Å for Cd and 3.9 Å for Sn", "hse06_gap_eV": 0.51, "r2scan_rvv10_gap_without_spin_orbit_coupling_eV": 0.17, "spin_orbit_coupling_included": true, "bare_ionisation_energy_eV": 5.18, "bare_electron_affinity_eV": 4.67}, "film": {"formula": "MoO2", "space_group": "P2_1/c", "lattice_lengths_A": [5.534, 4.865, 5.636], "face": "(10-1)", "cells_in_the_ending": 1, "outer_planes_before_relaxing": "O₂, Mo₂ at 1.1 Å, O₂ at 2.2 Å, O₂ at 2.5 Å (the cut goes through a plane of O₃, and leaves it partly filled, with O₂)", "on_the_relaxed_bare_face": "each element's outermost atom lies at a depth of 0.0 Å for O and 1.2 Å for Mo", "note": "The lattice lengths are the unstrained crystal's, and the bare levels the strained film's.", "bare_work_function_eV": 4.79}, "fit": "3 cells of MoO₂(10-1) on 2 of Cu₂CdSnTe₄(101), with [1-11] along [11-1], in 85.9 Å² and 154 atoms; the film is strained by +3.9% and +1.8% in the plane and −3.9% along its normal", "values": {"electron_barrier_eV": 0.03, "hole_barrier_eV": 0.48, "work_of_separation_J_per_m2": 0.75, "shortest_distance_across_A": 1.91, "interface_dipole_eV": 0.08}, "standard_errors": {"electron_barrier_eV": 0.2, "hole_barrier_eV": 0.2, "interface_dipole_eV": 0.2}, "definitions": {"electron_barrier_eV": "The substrate's conduction edge less the Fermi level.", "hole_barrier_eV": "The Fermi level less the substrate's valence edge.", "work_of_separation_J_per_m2": "The energy to part the interface into two relaxed slabs, with the film still strained.", "shortest_distance_across_A": "The shortest distance between an atom of the substrate and one of the film.", "interface_dipole_eV": "How far joining raises the film's levels against the substrate's, from where a common vacuum level puts them.", "standard_errors": "Rough allowances for tied endings, a field in a slab, charge in r²SCAN's bands or a semimetal's gap on the k-mesh. They aren't statistical, and leave out the method's own error."}, "search": ["the learned potential PET-MAD, with D3's dispersion, relaxed 32 placings of 2 pairs of endings, and has a work of separation of 0.46 J/m² for this one", "Cu₂CdSnTe₄ ends, before relaxing and in one cell of its face, in Cu, Te at 0.8 Å, Cd at 1.4 Å, Te at 2.0 Å", "MoO₂ ends, before relaxing and in one cell of its face, in O₂, Mo₂ at 1.1 Å, O₂ at 2.2 Å, O₂ at 2.5 Å (the cut goes through a plane of O₃, and leaves it partly filled, with O₂)"], "other_endings": ["in the same DFT with Cu₂CdSnTe₄ ending in Te, Sn at 0.6 Å, Te at 1.2 Å, Cu at 2.0 Å, which ranks 0.17 J/m² behind: electron barrier 0.23 eV, hole barrier 0.28 eV, dipole −0.04 eV and work of separation 0.58 J/m², with a bare ionisation energy of 5.11 eV for Cu₂CdSnTe₄ and O–Sn nearest across (its joined cell's furthest atom, of Te, moved 1.47 Å; less sure, for a rearranged joined cell and the start of a reaction or of mixing)"], "bonding": "shortest distance across 1.91 Å (O–Cu, the film's atom first); contacts within 1.17 times their covalent radii and 0.7 Å of both atoms' shortest: O–Cu 2.3 per nm² at 1.91–1.93 Å, O–Cd 2.3 per nm² at 2.19–2.29 Å, Mo–Te 4.7 per nm² at 2.88–3.33 Å", "structure": {"cell_A": [[-3.107, 6.913, 0.0], [-9.32, -6.913, 0.0], [0.0, 0.0, 48.0]], "symbols": "Te Sn Te Cu Te Cd Te Cu Te Sn Te Cu Te Cd Te Cu Te Sn Te Cu Te Cd Te Cu Te Sn Te Cu Te Cd Te Cu Te Sn Te Cu Te Cd Te Cu Te Sn Te Cu Te Cd Te Cu Te Sn Te Cu Te Cd Te Cu Te Sn Te Cu Te Cd Te Cu O O Mo Mo O O O O Mo Mo O O O O Mo Mo O O O O Mo Mo O O O O Mo Mo O O O O Mo Mo O O O O Mo Mo O O O O Mo Mo O O O O Mo Mo O O O O Mo Mo O O O O Mo Mo O O O O Mo Mo O O O O Mo Mo O O O O Mo Mo O O O O Mo Mo O O", "substrate_atoms": 64, "positions_from_the_learned_potential_A": [[-1.74, 1.6, 7.16], [-2.7, 3.86, 8.22], [-10.71, -0.63, 7.98], [-9.25, -5.8, 8.98], [-4.78, 3.14, 9.89], [-9.38, -1.4, 10.39], [-1.5, 0.78, 11.03], [-3.1, 2.67, 11.8], [-10.89, -2.33, 12.63], [-3.11, 6.84, 13.21], [-4.67, 2.19, 13.8], [-9.32, -2.83, 14.6], [-7.75, -0.94, 15.38], [-3.11, 1.33, 15.99], [-10.86, -3.31, 16.6], [-3.11, 5.48, 17.38], [-4.67, 0.46, 18.18], [-9.32, -4.19, 18.76], [-7.78, -1.93, 19.35], [-9.32, -0.03, 20.15], [-1.54, 1.85, 20.93], [-3.11, 4.12, 21.54], [-10.86, -0.52, 22.15], [-9.32, -5.55, 22.93], [-4.64, 3.25, 23.71], [-9.35, -1.47, 24.29], [-1.52, 1.01, 25.01], [-3.17, 2.88, 25.81], [-10.96, -2.05, 26.47], [-6.12, -0.08, 26.88], [-4.57, 2.03, 27.82], [-9.33, -3.3, 27.95], [-7.95, 1.6, 7.16], [-5.81, -3.06, 8.22], [-4.5, -0.63, 7.98], [-6.15, 1.11, 8.98], [-7.89, -3.77, 9.89], [-3.17, -1.4, 10.39], [-7.71, 0.78, 11.03], [-6.2, -4.24, 11.8], [-4.67, -2.33, 12.63], [-6.21, -0.07, 13.21], [-7.78, -4.72, 13.8], [-6.21, 4.09, 14.6], [-1.54, -0.94, 15.38], [-9.32, 1.33, 15.99], [-4.65, -3.31, 16.6], [-6.21, -1.43, 17.38], [-10.89, 0.46, 18.18], [-6.21, 2.72, 18.76], [-4.67, 4.98, 19.35], [-3.11, -0.03, 20.15], [-7.75, 1.85, 20.93], [-6.21, -2.79, 21.54], [-4.65, -0.52, 22.15], [-6.21, 1.36, 22.93], [-7.79, -3.69, 23.72], [-2.96, -1.33, 24.24], [-7.84, 0.8, 24.89], [-6.45, -4.42, 25.81], [-4.74, -2.39, 26.06], [-8.57, -6.14, 26.74], [-7.01, -4.11, 28.31], [-6.24, 3.85, 27.89], [-8.15, -5.97, 40.84], [-8.99, -0.65, 40.54], [-9.41, -5.41, 39.54], [-10.14, 0.37, 39.39], [-8.29, 0.8, 38.65], [-7.8, -4.9, 38.49], [-0.76, 0.2, 38.37], [-10.74, -0.97, 38.22], [-7.57, 2.08, 37.23], [-3.2, 5.72, 37.1], [-9.36, 1.86, 36.24], [-8.99, -3.98, 36.08], [-9.17, -1.1, 36.02], [-11.8, 0.17, 35.86], [-9.91, 0.42, 34.95], [-7.67, -0.67, 34.78], [-7.85, -5.04, 33.9], [-8.4, 0.86, 33.72], [-10.64, -0.91, 33.7], [-0.98, 0.2, 33.53], [-7.16, -3.7, 32.61], [-10.01, -2.34, 32.52], [-8.92, -3.93, 31.53], [-9.6, 1.79, 31.39], [-11.8, 0.08, 31.4], [-9.32, -1.03, 31.13], [-9.55, -5.28, 30.31], [-10.29, 0.51, 30.11], [-8.6, 0.19, 29.12], [-8.86, -6.5, 28.99], [-4.0, 3.25, 40.84], [-1.74, 1.65, 40.54], [-5.27, 3.8, 39.54], [-2.89, 2.68, 39.39], [-10.36, -3.8, 38.65], [-3.66, 4.32, 38.49], [-5.94, 2.51, 38.37], [-3.49, 1.34, 38.22], [-9.64, -2.53, 37.23], [-5.27, 1.11, 37.1], [-2.11, 4.16, 36.24], [-4.85, 5.23, 36.08], [-1.92, 1.21, 36.02], [-4.55, 2.48, 35.86], [-2.66, 2.73, 34.95], [-9.74, -5.28, 34.78], [-3.71, 4.19, 33.92], [-10.46, -3.76, 33.74], [-3.41, 1.44, 33.66], [-6.16, 2.52, 33.49], [-2.98, 5.56, 32.64], [-2.75, -0.02, 32.5], [-4.8, 5.31, 31.62], [-2.32, 4.07, 31.46], [-4.61, 2.39, 31.29], [-1.98, 1.2, 31.07], [-5.23, 4.0, 30.29], [-3.08, 2.91, 30.13], [-1.28, 2.75, 29.16], [-3.72, 4.52, 29.24], [-6.08, -1.36, 40.84], [-6.92, 3.96, 40.54], [-7.34, -0.8, 39.54], [-4.96, -1.93, 39.39], [-3.11, -1.5, 38.65], [-5.73, -0.29, 38.49], [-8.01, -2.1, 38.37], [-5.56, -3.27, 38.22], [-2.39, -0.22, 37.23], [-7.34, -3.5, 37.1], [-4.19, -0.44, 36.24], [-6.92, 0.63, 36.08], [-7.1, 3.51, 36.02], [-6.62, -2.13, 35.86], [-4.73, -1.88, 34.95], [-5.6, 3.94, 34.78], [-5.78, -0.4, 33.89], [-3.23, -1.43, 33.74], [-5.49, -3.18, 33.65], [-8.21, -2.12, 33.51], [-5.06, 0.97, 32.64], [-7.96, 2.3, 32.48], [-6.85, 0.74, 31.51], [-4.4, -0.45, 31.39], [-6.72, -2.28, 31.24], [-7.27, 3.57, 31.05], [-7.47, -0.62, 30.43], [-5.07, -1.75, 30.23], [-3.39, -1.7, 29.24], [-6.27, -0.95, 28.94]], "relaxed_positions_A": [[-1.74, 1.6, 7.16], [-2.7, 3.86, 8.22], [-10.71, -0.63, 7.98], [-9.25, -5.8, 8.98], [-4.78, 3.14, 9.89], [-9.38, -1.4, 10.39], [-1.5, 0.78, 11.03], [-3.1, 2.67, 11.8], [-10.89, -2.33, 12.63], [-3.11, 6.84, 13.21], [-4.67, 2.19, 13.8], [-9.32, -2.83, 14.6], [-7.75, -0.94, 15.38], [-3.11, 1.33, 15.99], [-10.86, -3.31, 16.6], [-3.11, 5.48, 17.38], [-4.67, 0.46, 18.18], [-9.32, -4.19, 18.76], [-7.78, -1.93, 19.35], [-9.32, -0.03, 20.15], [-1.54, 1.85, 20.93], [-3.11, 4.12, 21.54], [-10.86, -0.52, 22.15], [-9.32, -5.55, 22.93], [-4.62, 3.24, 23.7], [-9.33, -1.45, 24.3], [-1.49, 1.0, 25.0], [-3.08, 2.94, 25.72], [-10.89, -2.04, 26.52], [-6.07, 0.01, 26.82], [-4.51, 2.1, 27.67], [-9.31, -3.15, 28.15], [-7.95, 1.6, 7.16], [-5.81, -3.06, 8.22], [-4.5, -0.63, 7.98], [-6.15, 1.11, 8.98], [-7.89, -3.77, 9.89], [-3.17, -1.4, 10.39], [-7.71, 0.78, 11.03], [-6.2, -4.24, 11.8], [-4.67, -2.33, 12.63], [-6.21, -0.07, 13.21], [-7.78, -4.72, 13.8], [-6.21, 4.09, 14.6], [-1.54, -0.94, 15.38], [-9.32, 1.33, 15.99], [-4.65, -3.31, 16.6], [-6.21, -1.43, 17.38], [-10.89, 0.46, 18.18], [-6.21, 2.72, 18.76], [-4.67, 4.98, 19.35], [-3.11, -0.03, 20.15], [-7.75, 1.85, 20.93], [-6.21, -2.79, 21.54], [-4.65, -0.52, 22.15], [-6.21, 1.36, 22.93], [-7.78, -3.7, 23.75], [-2.95, -1.34, 24.23], [-7.89, 0.86, 24.91], [-6.51, -4.33, 25.93], [-4.76, -2.36, 26.05], [-8.48, -6.12, 26.69], [-6.96, -3.89, 28.46], [-6.23, 3.88, 27.82], [-8.16, -6.03, 40.82], [-9.0, -0.71, 40.51], [-9.42, -5.48, 39.52], [-10.16, 0.31, 39.36], [-8.3, 0.74, 38.63], [-7.81, -4.96, 38.46], [-0.78, 0.14, 38.34], [-10.75, -1.03, 38.2], [-7.59, 2.02, 37.2], [-3.21, 5.66, 37.07], [-9.38, 1.8, 36.22], [-9.0, -4.04, 36.05], [-9.19, -1.16, 35.99], [-11.82, 0.11, 35.83], [-9.93, 0.36, 34.93], [-7.69, -0.73, 34.75], [-7.88, -5.11, 33.88], [-8.42, 0.8, 33.71], [-10.68, -0.94, 33.65], [-1.0, 0.15, 33.48], [-7.15, -3.74, 32.6], [-10.04, -2.39, 32.46], [-8.96, -3.97, 31.54], [-9.6, 1.69, 31.41], [-11.85, 0.05, 31.3], [-9.37, -1.11, 31.05], [-9.59, -5.27, 30.27], [-10.27, 0.49, 30.08], [-8.65, 0.25, 29.1], [-8.78, -6.42, 28.94], [-4.02, 3.18, 40.82], [-1.75, 1.59, 40.51], [-5.28, 3.74, 39.52], [-2.91, 2.62, 39.36], [-10.37, -3.87, 38.63], [-3.67, 4.26, 38.46], [-5.95, 2.45, 38.34], [-3.5, 1.28, 38.2], [-9.66, -2.59, 37.2], [-5.28, 1.05, 37.07], [-2.13, 4.1, 36.22], [-4.86, 5.17, 36.05], [-1.94, 1.14, 35.99], [-4.57, 2.42, 35.83], [-2.68, 2.66, 34.93], [-9.76, -5.34, 34.75], [-3.72, 4.14, 33.88], [-10.49, -3.79, 33.73], [-3.44, 1.37, 33.63], [-6.18, 2.45, 33.47], [-3.0, 5.51, 32.6], [-2.79, -0.08, 32.45], [-4.82, 5.27, 31.61], [-2.34, 4.02, 31.44], [-4.67, 2.3, 31.27], [-2.04, 1.18, 31.03], [-5.32, 3.97, 30.3], [-3.2, 2.89, 30.11], [-1.3, 2.8, 29.19], [-3.78, 4.49, 29.23], [-6.09, -1.42, 40.82], [-6.93, 3.89, 40.51], [-7.35, -0.87, 39.52], [-4.98, -1.99, 39.36], [-3.12, -1.56, 38.63], [-5.74, -0.35, 38.46], [-8.03, -2.16, 38.34], [-5.57, -3.33, 38.2], [-2.41, -0.28, 37.2], [-7.35, -3.56, 37.07], [-4.2, -0.51, 36.22], [-6.93, 0.56, 36.05], [-7.12, 3.45, 35.99], [-6.64, -2.19, 35.83], [-4.75, -1.94, 34.93], [-5.62, 3.87, 34.75], [-5.79, -0.48, 33.86], [-3.25, -1.49, 33.72], [-5.5, -3.27, 33.65], [-8.25, -2.17, 33.5], [-5.08, 0.88, 32.58], [-7.96, 2.23, 32.44], [-6.9, 0.62, 31.5], [-4.43, -0.58, 31.37], [-6.71, -2.31, 31.37], [-7.3, 3.51, 31.04], [-7.43, -0.74, 30.33], [-5.2, -1.83, 30.15], [-3.42, -1.75, 29.2], [-6.12, -0.58, 28.93]], "largest_force_eV_per_A": 0.049}, "notes_on_the_results": {"warnings": ["The Fermi level has reached r²SCAN's own conduction band, whose carriers hold it back, so the barriers are less sure. The edges are read just behind the relaxed atoms.", "The joined cell has rearranged, moving an atom of Te in Cu₂CdSnTe₄ by 1.3 Å and an atom of O in MoO₂ by 1.7 Å, and another search could end elsewhere.", "Alone, the slab of Cu₂CdSnTe₄ has rearranged, moving an atom of Cu by 1.3 Å. Its bare levels are that slab's, and the work is measured against it."]}, "run_times": ["structure search with the learned potential PET-MAD and D3 (154 atoms): 320 s on 16 vCPUs (AMD EPYC).", "r²SCAN+rVV10 potentials and edges of a bulk crystal in our DFT code (8 atoms): 8 s on 16 vCPUs (AMD EPYC).", "HSE06 band edges of a bulk crystal in our DFT code (8 atoms): 22 s on 16 vCPUs (Intel Xeon).", "r²SCAN+rVV10 relaxation of a slab in our DFT code, 5 runs (64 to 154 atoms): 81 to 987 s each on 16 vCPUs (AMD EPYC, Intel Xeon).", "r²SCAN+rVV10 single point of a slab in our DFT code, 2 runs (154 atoms): 238 to 268 s each on 60 vCPUs (Intel Xeon).", "r²SCAN+rVV10 single point of a slab in our DFT code, 3 runs (64 to 90 atoms): 93 to 116 s each on 16 vCPUs (AMD EPYC, Intel Xeon)."]}